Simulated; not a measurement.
{"property": "cleavage with guests", "host": "Rh", "host_structure": "fcc", "plane": "(1 1 1)", "guest": "Al on Rh sites", "coverage": "4.0 per nm², which is 1 in 4 of the plane's own cells", "series": ["The cleavage of fcc Rh on (1 1 1), with guests on Rh sites, 1 in 4 cells", "The cleavage of fcc Rh on (1 1 1), with Al on Rh sites"], "definition": "The guests lie in an ordered sheet at the cut. The work of separation is the energy to part the crystal at a cut, per unit area, and so is the sum of the two new faces' energies. The rigid one moves the two sides apart with no atom relaxed, and the traction is its slope with the opening. The relaxed work's change for each guest is the guest's energy on the new face less that in the crystal, which is the segregation energy in Rice and Wang's theory of embrittlement. A negative one weakens the crystal. The number of guests is fixed, as in a fast fracture, and every cell is neutral. The relaxed work takes them from their lowest form in the crystal to their lowest on a face, and the rigid one parts the crystal as it has relaxed around them. The rigid values are those of one cut. The cut one layer further along, or one that leaves the guests on the other half, can be weaker. Other defects of the same atoms in the crystal, such as an interstitial guest beside a vacancy, weren't searched, and may be lower. The z axis is the plane's normal, so a slab's upper face is (1 1 1).", "method": "r²SCAN in VASP 6.6.1 (a patched build), on 28 sites that are 15.4 Å thick, in a cell of 5.37 × 5.37 Å at 60°, with about 12.5 Å of vacuum once they're apart. The learned potential PET-MAD ranked the plane's cuts, of which r²SCAN's lowest was taken, and searched the clean faces for a reconstruction in this cell. It then relaxed the guest from the faces' outermost Rh sites, and from each sort of Rh site in the crystal, in 22 relaxations. r²SCAN relaxed the lowest forms, and every value and structure here is DFT's. In the crystal the plane's lattice and the cell's lean were held, and its height relaxed on the coarser mesh, so the traction at no opening isn't quite zero. The guest was given no moment of its own in its relaxations. In the guest's relaxations, the host's own atoms were given moments only on a face whose clean form has some. Proposed forms in which a layer peels off, or a whole dense plane of a clean face slides onto other sites, were left out, since in a metastable crystal they begin another phase. The slab's middle, with 4 of its atoms, was held as in the crystal. The rest was relaxed on 25 k-points, and the energy is on 75 k-points, with Methfessel–Paxton smearing of 0.16 eV and, where its faces differ, a dipole correction. A relaxation had that only if the slab has a gap and its two vacuum levels differ by over 1 eV. The closed cell has the same points in the plane, and its cut was opened by lengthening its third vector, with fewer points along that as it opens, which can move the curve's tail by up to 3% of the work. All values are from plane waves to 600 eV and the PAW datasets Rh_sv_GW and Al. Stresses were corrected for the basis's Pulay stress. Moments, parallel on each face, were tried on any d elements among the atoms that lose bonds. A magnetic state is given if it's over 4 meV lower, so where moments are just setting in, a traction can be too high by a few per cent of the peak. PBEsol, RPBE and r²SCAN+rVV10 repeated the key energies, and the traction at r²SCAN's peak, as single points on its structures, strained to their own lattices, but for r²SCAN+rVV10, which is on r²SCAN's. The other functionals had the starting moments of r²SCAN's magnetic states, and tried no others. Bader's charges are from critic2. Neighbours are listed out to 3.28 Å, or to 1.22 times the nearest one's distance if that is more, and gaps are those on the k-mesh. There is no spin–orbit coupling, zero-point motion or temperature.", "known_errors": "On the cases calculated so far, the main method missed its check against published measurements, most of them taken from abstracts or at second hand: against solutes' measured enthalpies of segregation to elements' surfaces, the sign was right in 63 of 69. The size was off by 85% (0.33 eV) at the median of 30, and typically 1.7 times the measured one, and the order was right in 87% of the pairs whose measurements differ by over 30%. In a few tests, a finer k-mesh, a thicker slab or single points in a second code, our DFT code, moved a guest's change in the relaxed work by about 0.01 eV, or under 1% of its cell's work. A harder search of 9 random cases moved none by over 0.01 eV. Those forms are included, but a face, or a guest on a site, may have a lower one too. The changes in the rigid work and the traction depend far more on the guest's form, and on how it lies to the cut: with N in AlN, two equally low forms give the first as 0.0 and −1.0 eV. ", "change_in_the_relaxed_work_eV_per_guest": {"r2SCAN": -0.08, "PBEsol": -0.17, "RPBE": -0.02, "r2SCAN+rVV10": -0.17}, "agreement_on_that_change": "A method is within 0.03 eV of zero, so the sign is unsure. The methods span 0.15 eV, or 136% of their mean size.", "change_in_the_relaxed_work_percent": {"r2SCAN": -1.1, "PBEsol": -2.3, "RPBE": -0.3, "r2SCAN+rVV10": -2.0}, "change_in_the_rigid_work_eV_per_guest": {"r2SCAN": -0.05, "PBEsol": -0.15, "RPBE": 0.0, "r2SCAN+rVV10": -0.14}, "change_in_the_peak_traction_percent": {"r2SCAN": -0.7, "PBEsol": -3.8, "RPBE": -1.6, "r2SCAN+rVV10": -1.5}, "agreement_on_the_traction's_change": "A method is within 1.5 percentage points of zero, so the sign is unsure. The methods span 3.1 percentage points, or 163% of their mean size.", "relaxed_work_of_separation_J_per_m2": {"with_guests": {"r2SCAN": 4.49, "PBEsol": 4.8, "RPBE": 3.64, "r2SCAN+rVV10": 5.21}, "clean": {"r2SCAN": 4.54, "PBEsol": 4.91, "RPBE": 3.65, "r2SCAN+rVV10": 5.32}}, "peak_traction_GPa": {"with_guests": {"r2SCAN": 34.3, "PBEsol": 36.4, "RPBE": 29.3, "r2SCAN+rVV10": 36.5}, "clean": {"r2SCAN": 34.5, "PBEsol": 37.8, "RPBE": 29.8, "r2SCAN+rVV10": 37.1}}, "cut": {"bonds_broken_in_the_cell": "12 Rh–Rh of 2.69 Å", "outermost_atoms": "4 Rh on both faces", "gap_between_its_atomic_planes_ang": 2.19}, "perfect_crystal_r2SCAN": {"space_group": "Fm-3m (225)", "conventional_cell_to_which_the_indices_refer": {"a_ang": 3.8}, "atoms": [{"element": "Rh", "neighbours_ang": "12 Rh at 2.687", "bader_charge_e": 0.0}]}, "guest_in_the_crystal_r2SCAN": {"distance_from_the_cut's_middle_ang": 1.09, "neighbours_ang": "12 Rh at 2.683", "bader_charge_e": 2.06, "expansion_along_the_normal_on_the_coarser_mesh_ang": 0.02, "that_on_the_finer_mesh_estimated_from_its_remaining_stress_ang": -0.01, "starts_on_the_coarser_mesh": [{"start": "one of the search's", "ended": "as the one given"}], "structure": {"cell_ang": [[5.374, 0.0, 0.0], [2.687, 4.654, 0.0], [-2.687, -1.551, 15.381]], "atoms_ang": ["Rh 1.344 0.776 1.088", "Rh 2.688 1.552 3.291", "Rh 4.031 2.327 5.495", "Rh 5.374 3.103 7.691", "Rh 6.718 3.879 9.866", "Rh 8.060 4.653 12.098", "Rh 2.686 3.104 1.085", "Rh 4.031 3.878 3.291", "Rh 5.374 4.654 5.492", "Rh 6.718 5.430 7.691", "Rh 8.062 6.205 9.893", "Rh 9.405 6.983 12.098", "Rh 10.749 7.757 14.282", "Rh 4.031 0.774 1.085", "Rh 5.374 1.552 3.291", "Rh 6.718 2.327 5.492", "Rh 8.062 3.103 7.691", "Rh 9.405 3.879 9.893", "Rh 10.750 4.653 12.098", "Rh 12.092 5.430 14.282", "Rh 5.376 3.104 1.085", "Rh 6.718 3.879 3.317", "Rh 8.062 4.654 5.492", "Rh 9.405 5.430 7.689", "Rh 10.748 6.205 9.893", "Rh 12.092 6.981 12.095", "Rh 13.436 7.757 14.282", "Al 9.405 5.430 14.282"]}}, "guest_on_a_face_r2SCAN": {"face": "upper", "height_over_the_host's_outermost_atom_ang": 0.02, "neighbours_ang": "3 Rh at 2.658, 6 Rh at 2.687", "bader_charge_e": 1.72, "work_function_eV": {"upper_face": 5.01, "lower_face": 5.14}, "starts_on_the_coarser_mesh": [{"start": "one of the search's", "ended": "as the one given"}], "structure": {"cell_ang": [[5.374, 0.0, 0.0], [2.687, 4.654, 0.0], [0.0, 0.0, 25.7]], "atoms_ang": ["Rh 1.344 0.776 6.290", "Rh 2.689 1.552 8.440", "Rh 4.031 2.327 10.630", "Rh 5.375 3.103 12.832", "Rh 6.718 3.878 14.993", "Rh 8.067 4.657 17.230", "Rh 2.686 3.103 6.299", "Rh 4.031 3.877 8.440", "Rh 5.374 4.655 10.620", "Rh 6.718 5.430 12.832", "Rh 8.061 6.206 15.048", "Rh 9.405 6.975 17.230", "Rh 10.755 7.753 19.378", "Rh 4.031 0.774 6.299", "Rh 5.374 1.552 8.440", "Rh 6.718 2.326 10.620", "Rh 8.062 3.103 12.832", "Rh 9.405 3.878 15.048", "Rh 10.744 4.657 17.230", "Rh 12.093 5.437 19.378", "Rh 5.376 3.103 6.299", "Rh 6.718 3.878 8.444", "Rh 8.063 4.655 10.620", "Rh 9.405 5.430 12.832", "Rh 10.750 6.206 15.048", "Rh 12.093 6.981 17.237", "Rh 13.430 7.753 19.378", "Al 9.405 5.430 19.393"]}}, "clean_slab_r2SCAN": {"work_function_eV": 5.12, "largest_move_from_the_crystal's_sites_ang": 0.05}, "rigid_opening_with_guests_r2SCAN": {"columns": ["opening_ang", "energy_J_per_m2", "traction_GPa"], "rows": ["0 | 0.0 | 0.67", "0.25 | 0.435 | 28.9", "0.45 | 1.083 | 34.3", "0.65 | 1.757 | 32.4", "0.9 | 2.497 | 26.5", "1.4 | 3.514 | 14.8", "2.2 | 4.235 | 4.86", "apart | 4.56 | –"]}, "rigid_opening_clean_r2SCAN": {"columns": ["opening_ang", "energy_J_per_m2", "traction_GPa"], "rows": ["0 | 0.0 | 0.17", "0.25 | 0.437 | 29.2", "0.45 | 1.093 | 34.5", "0.65 | 1.77 | 32.6", "0.9 | 2.513 | 26.8", "1.4 | 3.545 | 15.1", "2.2 | 4.276 | 4.88", "apart | 4.594 | –"]}, "run_times": ["r²SCAN relaxation of the crystal, in VASP (1 atoms): 168 s on 16 vCPUs (AMD EPYC).", "a search of cuts and their faces on the learned potential PET-MAD (7 atoms): 60 s on 16 vCPUs (Intel Xeon).", "r²SCAN relaxation of a slab, in VASP (7 atoms): 399 s on 16 vCPUs (AMD EPYC).", "r²SCAN trial of moments, in VASP (7 atoms): 632 s on 16 vCPUs (AMD EPYC).", "r²SCAN relaxation of a slab, from a shake, in VASP (7 atoms): 745 s on 16 vCPUs (AMD EPYC).", "a search of faces in a wider cell on the learned potential PET-MAD (28 atoms): 215 s on 16 vCPUs (AMD EPYC).", "r²SCAN relaxation of a slab, in VASP, 2 runs (28 atoms): 482 to 1,182 s each on 32 vCPUs (AMD EPYC).", "r²SCAN trial of moments, in VASP (28 atoms): 1,344 s on 32 vCPUs (AMD EPYC).", "r²SCAN relaxation of a slab, from a shake, in VASP (28 atoms): 6,677 s on 32 vCPUs (AMD EPYC).", "a search of a guest's sites on the learned potential PET-MAD (28 atoms): 68 s on 16 vCPUs (AMD EPYC).", "r²SCAN single point of the closed cell, in VASP, 3 runs (28 atoms): 384 to 1,337 s each on 32 vCPUs (AMD EPYC, Intel Xeon).", "r²SCAN single point of a slab, in VASP, 4 runs (28 atoms): 1,616 to 4,920 s each on 32 vCPUs (AMD EPYC, Intel Xeon).", "r²SCAN single point of a partly opened cut, in VASP, 12 runs (28 atoms): 842 to 1,710 s each on 32 vCPUs (AMD EPYC, Intel Xeon).", "PBEsol relaxation of the crystal, in VASP (1 atoms): 27 s on 16 vCPUs (AMD EPYC).", "PBEsol single point of the closed cell, in VASP, 2 runs (28 atoms): 501 to 542 s each on 32 vCPUs (AMD EPYC, Intel Xeon).", "PBEsol single point of a slab, in VASP, 4 runs (28 atoms): 475 to 2,285 s each on 32 vCPUs (AMD EPYC).", "PBEsol single point of a partly opened cut, in VASP, 2 runs (28 atoms): 564 to 639 s each on 32 vCPUs (AMD EPYC, Intel Xeon).", "RPBE relaxation of the crystal, in VASP (1 atoms): 35 s on 16 vCPUs (AMD EPYC).", "RPBE single point of the closed cell, in VASP, 2 runs (28 atoms): 401 to 751 s each on 32 vCPUs (AMD EPYC).", "RPBE single point of a slab, in VASP, 4 runs (28 atoms): 646 to 3,133 s each on 32 vCPUs (AMD EPYC, Intel Xeon).", "RPBE single point of a partly opened cut, in VASP, 2 runs (28 atoms): 736 to 758 s each on 32 vCPUs (AMD EPYC, Intel Xeon).", "r²SCAN+rVV10 single point of the closed cell, in VASP, 2 runs (28 atoms): 573 to 875 s each on 32 vCPUs (AMD EPYC).", "r²SCAN+rVV10 single point of a slab, in VASP, 4 runs (28 atoms): 882 to 2,073 s each on 32 vCPUs (AMD EPYC, Intel Xeon).", "r²SCAN+rVV10 single point of a partly opened cut, in VASP, 2 runs (28 atoms): 1,178 to 1,221 s each on 32 vCPUs (AMD EPYC).", "r²SCAN relaxation of the crystal with its guest, in VASP (28 atoms): 892 s on 32 vCPUs (AMD EPYC)."]}